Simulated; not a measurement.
{"material": "P6₃/m Si₃N₄(10-10) on P-4m2 AlGaAs₂(100) [zincblende (110)]", "family": "junctions of semiconductors and insulators", "design": {"substrate": "AlGaAs2", "film": "Si3N4", "fit": 1}, "method": "One abrupt interface between two stoichiometric slabs in vacuum, at 0 K, with the film strained to the substrate. Indices are on the axes of each space group's standard setting. Each crystal was relaxed beforehand in r²SCAN+rVV10 in VASP. The learned potential PET-MAD ranked its faces and endings, and with D3 chose the arrangement, and but for magnetic metals and some other magnets set the film's thinning and inner displacements and each slab's far face, which DFT holds as they are. r²SCAN+rVV10 in our DFT code (PAW, 480 eV, dipole correction) relaxed up to 6 Å on each side of the interface, and the same atoms of each slab alone, for up to three pairs of endings. The values are those of the pair with the highest work of separation less the cost of its two cuts, which is the potential's less what the bare slabs gain in DFT. Band edges are those of the unstrained bulk crystals in HSE06, plus any spin–orbit shift from r²SCAN in VASP, lined up by the atoms' potentials in each slab's middle, and followed to the interface along any field there.", "check_against_measurements": {"summary": "The valence offsets were compared with published measurements on 103 pairs, whatever face was measured, and the conduction offsets on 40, many of them derived from measured gaps. They were 0.91 and 0.93 eV off (root mean square). Half of the valence offsets were within 0.38 eV, but 19 missed by over 1 eV, and the worst by 3.9 eV. Sorted afterwards, those with a face that is said to be made neutral by a partly filled plane, or with a warning of a field, did no better than predicting no change, and those with a gap of over 6 eV were about 1.2 eV off. The work and the dipole are unchecked. About a fifth of the library was added after this comparison: most of its magnets, ordered alloys and semimetals, every crystal of over 24 atoms, and those with Pr, Nd or a noble gas.", "properties": {"valence offset": {"bar": "missed, with a mean error in a change of 0.92 eV, against a bar of 0.35 and 1.76 for predicting no change", "least_change_taken_as_resolved": "0.95 eV"}, "conduction offset": {"bar": "missed, with a mean error in a change of 0.70 eV, against a bar of 0.35 and 1.42 for predicting no change", "least_change_taken_as_resolved": "0.95 eV"}}}, "warnings": ["Under this face, AlGaAs₂'s ordered cell has planes with unlike shares of Ga and Al, where a random alloy's are alike. So its bare levels and the values belong to this ordering and ending, and needn't be the alloy's.", "AlGaAs₂ is a small ordered cell, which stands for a crystal whose mixed atoms are usually disordered. Its gap and band edges may differ from a random one's by a few tenths of an eV.", "Nothing tests how far the two crystals would react in time, or whether this interface could be grown. Other faces, endings or oxygen contents can give very different values."], "caution": "Some of these results are doubtful; see the notes after them.", "substrate": {"formula": "AlGaAs2", "space_group": "P-4m2", "lattice_lengths_A": [3.996, 3.996, 5.672], "face": "(100)", "cells_in_the_ending": 1, "outer_planes_before_relaxing": "AlAs, GaAs at 2.0 Å", "on_the_relaxed_bare_face": "each element's outermost atom lies at a depth of 0.0 Å for As, 0.7 Å for Al and 2.2 Å for Ga", "hse06_gap_eV": 1.75, "r2scan_rvv10_gap_without_spin_orbit_coupling_eV": 1.46, "spin_orbit_coupling_included": true, "bare_ionisation_energy_eV": 5.41, "bare_electron_affinity_eV": 3.66}, "film": {"formula": "Si3N4", "space_group": "P6_3/m", "lattice_lengths_A": [7.597, 7.597, 2.903], "face": "(10-10)", "cells_in_the_ending": 1, "outer_planes_before_relaxing": "Si, N₃ at 0.6 Å, Si at 1.1 Å, Si at 1.5 Å", "on_the_relaxed_bare_face": "each element's outermost atom lies at a depth of 0.0 Å for N and 0.5 Å for Si", "note": "The lattice lengths are the unstrained crystal's, and the bare levels the strained film's.", "hse06_gap_eV": 5.79, "r2scan_rvv10_gap_without_spin_orbit_coupling_eV": 4.97, "spin_orbit_coupling_included": false, "bare_ionisation_energy_eV": 8.24, "bare_electron_affinity_eV": 2.45}, "fit": "4 cells of Si₃N₄(10-10) on 4 of AlGaAs₂(100), with [1-21-3] along [010], in 90.7 Å² and 264 atoms; the film is strained by +4.6% and −1.8% in the plane and −0.6% along its normal", "values": {"valence_offset_eV": -1.04, "conduction_offset_eV": 3.0, "work_of_separation_J_per_m2": 1.79, "shortest_distance_across_A": 1.85, "interface_dipole_eV": 1.79, "alignment": "straddling (type I), with the lower conduction edge in AlGaAs₂ and the higher valence edge in AlGaAs₂"}, "standard_errors": {}, "definitions": {"valence_offset_eV": "The film's valence edge less the substrate's.", "conduction_offset_eV": "The film's conduction edge less the substrate's.", "work_of_separation_J_per_m2": "The energy to part the interface into two relaxed slabs, with the film still strained.", "shortest_distance_across_A": "The shortest distance between an atom of the substrate and one of the film.", "interface_dipole_eV": "How far joining raises the film's levels against the substrate's, from where a common vacuum level puts them."}, "search": ["the learned potential PET-MAD, with D3's dispersion, relaxed 32 placings of 2 pairs of endings, and has a work of separation of 1.68 J/m² for this one", "AlGaAs₂ ends, before relaxing and in one cell of its face, in AlAs, GaAs at 2.0 Å", "Si₃N₄ ends, before relaxing and in one cell of its face, in Si, N₃ at 0.6 Å, Si at 1.1 Å, Si at 1.5 Å", "AlGaAs₂'s indices are on its ordered cell's axes, and its (100) is the (110) face of its parent zincblende"], "other_endings": ["in the same DFT with AlGaAs₂ ending in GaAs, AlAs at 2.0 Å, which ranks 0.30 J/m² behind: valence offset −0.97 eV, conduction offset +3.08 eV, dipole +1.75 eV and work of separation 1.49 J/m², with a bare ionisation energy of 5.52 eV for AlGaAs₂ and N–Ga nearest across (its joined cell's furthest atom, of Ga, moved 1.48 Å; less sure, for a rearranged joined cell)"], "bonding": "shortest distance across 1.85 Å (N–Al, the film's atom first); contacts within 1.17 times their covalent radii and 0.7 Å of both atoms' shortest: N–Al 3.3 per nm² at 1.85–1.89 Å, N–As 1.1 per nm² at 1.95 Å, Si–As 2.2 per nm² at 2.34–2.41 Å, Si–Al 2.2 per nm² at 2.39–2.42 Å", "structure": {"cell_A": [[-7.992, 0.0, 0.0], [-3.996, -11.344, 0.0], [0.0, 0.0, 56.0]], "symbols": "Ga As Al As Ga As Al As Ga As Al As Ga As Al As Ga As Al As Ga As Al As Ga As Al As Ga As Al As Ga As Al As Ga As Al As Ga As Al As Ga As Al As Ga As Al As Ga As Al As Ga As Al As Ga As Al As Ga As Al As Ga As Al As Ga As Al As Ga As Al As Ga As Al As Ga As Al As Ga As Al As Ga As Al As Si N N N Si Si N N Si Si N N N Si Si N N N Si Si N N Si Si N N N Si Si N N N Si Si N N Si Si N N N Si Si N N N Si Si N N Si Si N N N Si Si N N N Si Si N N Si Si N N N Si Si N N N Si Si N N Si Si N N N Si Si N N N Si Si N N Si Si N N N Si Si N N N Si Si N N Si Si N N N Si Si N N N Si Si N N Si Si N N N Si Si N N N Si Si N N Si Si N N N Si Si N N N Si Si N N Si Si N N N Si Si N N N Si Si N N Si Si N N N Si", "substrate_atoms": 96, "positions_from_the_learned_potential_A": [[-7.99, -6.09, 7.7], [-6.0, -1.59, 7.01], [-5.99, -2.83, 9.14], [-7.99, -4.24, 9.26], [-7.99, -5.69, 11.26], [-5.99, -1.46, 11.22], [-5.99, -2.84, 13.24], [-7.99, -4.25, 13.24], [-7.99, -5.67, 15.24], [-5.99, -1.42, 15.24], [-5.99, -2.84, 17.23], [-7.99, -4.25, 17.23], [-7.99, -5.67, 19.23], [-5.99, -1.42, 19.23], [-5.99, -2.84, 21.23], [-7.99, -4.25, 21.23], [-7.99, -5.67, 23.23], [-5.99, -1.42, 23.23], [-6.07, -2.88, 25.15], [-8.03, -4.33, 25.29], [-7.78, -5.76, 27.33], [-6.07, -1.34, 27.0], [-5.41, -2.61, 28.88], [-7.19, -4.27, 29.16], [-4.0, -6.09, 7.7], [-2.0, -1.59, 7.01], [-2.0, -2.83, 9.14], [-4.0, -4.24, 9.26], [-3.99, -5.69, 11.26], [-2.0, -1.46, 11.22], [-2.0, -2.84, 13.24], [-4.0, -4.25, 13.24], [-4.0, -5.67, 15.24], [-2.0, -1.42, 15.24], [-2.0, -2.84, 17.23], [-4.0, -4.25, 17.23], [-4.0, -5.67, 19.23], [-2.0, -1.42, 19.23], [-2.0, -2.84, 21.23], [-4.0, -4.25, 21.23], [-4.0, -5.67, 23.23], [-2.0, -1.42, 23.23], [-2.0, -2.87, 25.15], [-4.02, -4.21, 25.12], [-3.65, -5.45, 27.14], [-2.22, -1.51, 27.16], [-1.3, -3.54, 30.29], [-3.05, -3.4, 28.54], [-4.0, -0.42, 7.7], [-6.0, -7.26, 7.01], [-5.99, -8.5, 9.14], [-7.99, -9.91, 9.26], [-3.99, -0.02, 11.26], [-5.99, -7.13, 11.22], [-5.99, -8.51, 13.24], [-7.99, -9.92, 13.24], [-4.0, 0.0, 15.24], [-5.99, -7.09, 15.24], [-5.99, -8.51, 17.23], [-7.99, -9.92, 17.23], [-4.0, 0.0, 19.23], [-5.99, -7.09, 19.23], [-5.99, -8.51, 21.23], [-7.99, -9.92, 21.23], [-4.0, 0.0, 23.23], [-5.99, -7.09, 23.23], [-5.89, -8.47, 25.25], [-7.95, -9.81, 25.16], [-8.12, -11.28, 27.06], [-5.7, -7.02, 27.23], [-6.22, -8.45, 29.14], [-8.27, -9.83, 28.98], [-7.99, -0.42, 7.7], [-9.99, -7.26, 7.01], [-9.99, -8.5, 9.14], [-4.0, -9.91, 9.26], [-7.99, -0.02, 11.26], [-9.99, -7.13, 11.22], [-9.99, -8.51, 13.24], [-4.0, -9.92, 13.24], [0.0, 0.0, 15.24], [-9.99, -7.09, 15.24], [-9.99, -8.51, 17.23], [-4.0, -9.92, 17.23], [0.0, 0.0, 19.23], [-9.99, -7.09, 19.23], [-9.99, -8.51, 21.23], [-4.0, -9.92, 21.23], [0.0, 0.0, 23.23], [-9.99, -7.09, 23.23], [-10.01, -8.48, 25.33], [-4.01, -10.0, 25.38], [-0.12, -0.15, 27.49], [-9.89, -7.07, 27.45], [-10.32, -8.35, 29.6], [-4.14, -10.0, 29.5], [-6.86, -9.35, 48.47], [-11.12, -9.27, 48.92], [-5.79, -8.14, 48.99], [-5.42, -0.25, 48.27], [-9.83, -9.84, 48.09], [-4.36, -8.68, 48.08], [-5.39, -9.91, 47.12], [-10.21, -9.71, 46.38], [-10.78, -11.11, 45.53], [-5.53, -9.89, 45.32], [-5.82, -8.19, 44.91], [-5.49, -0.27, 44.51], [-4.1, -10.52, 44.57], [-8.26, -10.46, 44.1], [-3.86, -10.58, 42.85], [-7.07, -7.69, 42.38], [-10.62, -9.43, 42.36], [-5.34, -10.0, 42.14], [-5.6, -8.3, 41.71], [-9.33, -9.97, 41.34], [-5.86, -0.03, 40.42], [-5.76, -8.25, 39.98], [-6.29, -9.66, 39.06], [-10.02, -11.33, 38.69], [-10.28, -9.63, 38.25], [-4.99, -10.2, 38.04], [-4.55, -0.6, 38.02], [-3.76, -9.04, 37.55], [-7.36, -9.17, 36.3], [-3.57, -9.1, 35.84], [-6.13, -8.01, 35.78], [-5.83, -0.07, 35.6], [-10.1, -9.73, 35.17], [-4.81, -8.54, 34.77], [-5.33, -9.98, 33.88], [-10.31, -9.67, 33.44], [-10.77, -11.08, 32.48], [-5.41, -9.96, 32.16], [-5.58, -8.27, 31.73], [-5.37, -0.3, 31.66], [-4.0, -10.53, 31.37], [-8.15, -10.49, 31.22], [-5.86, -6.52, 48.47], [-10.12, -6.43, 48.92], [-4.79, -5.3, 48.99], [-8.41, -8.75, 48.27], [-8.83, -7.0, 48.09], [-3.37, -5.84, 48.08], [-4.39, -7.07, 47.12], [-9.21, -6.88, 46.38], [-9.78, -8.27, 45.53], [-4.53, -7.05, 45.32], [-4.82, -5.35, 44.91], [-8.49, -8.78, 44.51], [-3.1, -7.68, 44.57], [-7.26, -7.63, 44.1], [-2.86, -7.75, 42.85], [-6.07, -4.85, 42.38], [-9.63, -6.6, 42.36], [-4.34, -7.16, 42.14], [-4.6, -5.47, 41.71], [-8.33, -7.13, 41.34], [-8.86, -8.54, 40.42], [-4.76, -5.42, 39.98], [-5.29, -6.83, 39.06], [-9.02, -8.49, 38.69], [-9.28, -6.8, 38.25], [-3.99, -7.36, 38.04], [-7.55, -9.11, 38.02], [-2.76, -6.21, 37.55], [-6.36, -6.33, 36.3], [-2.58, -6.27, 35.85], [-5.14, -5.18, 35.8], [-8.84, -8.59, 35.6], [-9.11, -6.89, 35.2], [-3.83, -5.72, 34.78], [-4.29, -7.13, 33.81], [-9.32, -6.82, 33.5], [-9.74, -8.25, 32.57], [-4.29, -7.12, 32.05], [-4.64, -5.43, 31.57], [-8.3, -8.83, 31.8], [-2.82, -7.73, 31.34], [-7.13, -7.63, 31.26], [-4.86, -3.68, 48.47], [-9.12, -3.6, 48.92], [-3.79, -2.46, 48.99], [-7.42, -5.92, 48.27], [-7.83, -4.17, 48.09], [-2.37, -3.01, 48.08], [-3.4, -4.23, 47.12], [-8.21, -4.04, 46.38], [-8.78, -5.43, 45.53], [-3.54, -4.21, 45.32], [-3.82, -2.51, 44.91], [-7.49, -5.94, 44.51], [-2.1, -4.85, 44.57], [-6.26, -4.79, 44.1], [-1.87, -4.91, 42.85], [-5.07, -2.02, 42.38], [-8.63, -3.76, 42.36], [-3.34, -4.33, 42.14], [-3.6, -2.63, 41.71], [-7.33, -4.29, 41.34], [-7.86, -5.7, 40.42], [-3.76, -2.58, 39.98], [-4.29, -3.99, 39.06], [-8.02, -5.66, 38.69], [-8.28, -3.96, 38.25], [-2.99, -4.52, 38.04], [-6.55, -6.27, 38.02], [-1.76, -3.37, 37.55], [-5.36, -3.49, 36.3], [-1.58, -3.43, 35.85], [-4.13, -2.34, 35.8], [-7.85, -5.75, 35.64], [-8.1, -4.05, 35.21], [-2.83, -2.88, 34.79], [-3.37, -4.3, 33.87], [-8.3, -3.99, 33.52], [-8.79, -5.42, 32.61], [-3.4, -4.28, 32.13], [-3.64, -2.57, 31.71], [-7.34, -6.01, 31.86], [-1.92, -4.83, 31.48], [-6.23, -4.82, 31.28], [-3.86, -0.84, 48.47], [-8.12, -0.76, 48.92], [-6.79, -10.97, 48.99], [-6.42, -3.08, 48.27], [-6.83, -1.33, 48.09], [-1.37, -0.17, 48.08], [-2.4, -1.4, 47.12], [-7.21, -1.21, 46.38], [-7.78, -2.6, 45.53], [-2.54, -1.38, 45.32], [-6.82, -11.02, 44.91], [-6.49, -3.11, 44.51], [-1.1, -2.01, 44.57], [-5.26, -1.95, 44.1], [-0.87, -2.08, 42.85], [-8.06, -10.52, 42.38], [-7.63, -0.93, 42.36], [-2.34, -1.49, 42.14], [-6.6, -11.14, 41.71], [-6.33, -1.46, 41.34], [-6.86, -2.87, 40.42], [-6.75, -11.09, 39.98], [-3.29, -1.16, 39.06], [-7.02, -2.82, 38.69], [-7.28, -1.12, 38.25], [-1.99, -1.69, 38.04], [-5.55, -3.44, 38.02], [-0.76, -0.54, 37.55], [-4.36, -0.66, 36.3], [-0.57, -0.59, 35.85], [-7.13, -10.85, 35.81], [-6.84, -2.9, 35.61], [-7.1, -1.2, 35.17], [-1.83, -0.05, 34.8], [-2.34, -1.45, 33.88], [-7.31, -1.11, 33.45], [-7.76, -2.58, 32.61], [-2.37, -1.46, 32.14], [-6.64, -11.11, 31.7], [-6.31, -3.18, 31.9], [-0.95, -2.13, 31.45], [-5.19, -2.01, 31.2]], "relaxed_positions_A": [[-7.99, -6.09, 7.7], [-6.0, -1.59, 7.01], [-5.99, -2.83, 9.14], [-7.99, -4.24, 9.26], [-7.99, -5.69, 11.26], [-5.99, -1.46, 11.22], [-5.99, -2.84, 13.24], [-7.99, -4.25, 13.24], [-7.99, -5.67, 15.24], [-5.99, -1.42, 15.24], [-5.99, -2.84, 17.23], [-7.99, -4.25, 17.23], [-7.99, -5.67, 19.23], [-5.99, -1.42, 19.23], [-5.99, -2.84, 21.23], [-7.99, -4.25, 21.23], [-7.99, -5.67, 23.23], [-5.99, -1.42, 23.23], [-6.09, -2.89, 25.16], [-8.03, -4.35, 25.29], [-7.78, -5.75, 27.35], [-6.08, -1.33, 26.99], [-5.42, -2.58, 28.89], [-7.2, -4.25, 29.18], [-4.0, -6.09, 7.7], [-2.0, -1.59, 7.01], [-2.0, -2.83, 9.14], [-4.0, -4.24, 9.26], [-3.99, -5.69, 11.26], [-2.0, -1.46, 11.22], [-2.0, -2.84, 13.24], [-4.0, -4.25, 13.24], [-4.0, -5.67, 15.24], [-2.0, -1.42, 15.24], [-2.0, -2.84, 17.23], [-4.0, -4.25, 17.23], [-4.0, -5.67, 19.23], [-2.0, -1.42, 19.23], [-2.0, -2.84, 21.23], [-4.0, -4.25, 21.23], [-4.0, -5.67, 23.23], [-2.0, -1.42, 23.23], [-2.0, -2.87, 25.16], [-4.02, -4.21, 25.12], [-3.63, -5.44, 27.16], [-2.23, -1.52, 27.17], [-1.31, -3.51, 30.34], [-3.05, -3.4, 28.56], [-4.0, -0.42, 7.7], [-6.0, -7.26, 7.01], [-5.99, -8.5, 9.14], [-7.99, -9.91, 9.26], [-3.99, -0.02, 11.26], [-5.99, -7.13, 11.22], [-5.99, -8.51, 13.24], [-7.99, -9.92, 13.24], [-4.0, 0.0, 15.24], [-5.99, -7.09, 15.24], [-5.99, -8.51, 17.23], [-7.99, -9.92, 17.23], [-4.0, 0.0, 19.23], [-5.99, -7.09, 19.23], [-5.99, -8.51, 21.23], [-7.99, -9.92, 21.23], [-4.0, 0.0, 23.23], [-5.99, -7.09, 23.23], [-5.89, -8.47, 25.25], [-7.95, -9.81, 25.16], [-8.13, -11.29, 27.06], [-5.69, -7.01, 27.21], [-6.31, -8.43, 29.1], [-8.31, -9.86, 28.98], [-7.99, -0.42, 7.7], [-9.99, -7.26, 7.01], [-9.99, -8.5, 9.14], [-4.0, -9.91, 9.26], [-7.99, -0.02, 11.26], [-9.99, -7.13, 11.22], [-9.99, -8.51, 13.24], [-4.0, -9.92, 13.24], [0.0, 0.0, 15.24], [-9.99, -7.09, 15.24], [-9.99, -8.51, 17.23], [-4.0, -9.92, 17.23], [0.0, 0.0, 19.23], [-9.99, -7.09, 19.23], [-9.99, -8.51, 21.23], [-4.0, -9.92, 21.23], [0.0, 0.0, 23.23], [-9.99, -7.09, 23.23], [-10.01, -8.48, 25.35], [-4.01, -10.01, 25.38], [-0.13, -0.13, 27.52], [-9.89, -7.09, 27.48], [-10.33, -8.33, 29.68], [-4.17, -9.97, 29.55], [-6.84, -9.34, 48.52], [-11.1, -9.25, 48.98], [-5.77, -8.12, 49.04], [-5.4, -0.23, 48.33], [-9.81, -9.83, 48.14], [-4.35, -8.67, 48.13], [-5.38, -9.89, 47.17], [-10.19, -9.7, 46.44], [-10.76, -11.09, 45.58], [-5.52, -9.87, 45.37], [-5.8, -8.17, 44.97], [-5.48, -0.26, 44.57], [-4.08, -10.51, 44.63], [-8.24, -10.45, 44.15], [-3.85, -10.57, 42.9], [-7.05, -7.68, 42.43], [-10.61, -9.42, 42.41], [-5.32, -9.99, 42.2], [-5.58, -8.29, 41.76], [-9.31, -9.95, 41.39], [-5.85, -0.02, 40.47], [-5.74, -8.24, 40.04], [-6.27, -9.65, 39.12], [-10.0, -11.31, 38.74], [-10.26, -9.62, 38.31], [-4.97, -10.18, 38.1], [-4.54, -0.59, 38.08], [-3.74, -9.03, 37.61], [-7.34, -9.15, 36.36], [-3.55, -9.08, 35.89], [-6.11, -8.0, 35.84], [-5.82, -0.06, 35.65], [-10.09, -9.71, 35.21], [-4.8, -8.52, 34.82], [-5.31, -9.97, 33.93], [-10.29, -9.65, 33.48], [-10.77, -11.06, 32.52], [-5.42, -9.93, 32.22], [-5.6, -8.24, 31.83], [-5.38, -0.28, 31.68], [-4.01, -10.51, 31.41], [-8.16, -10.47, 31.23], [-5.84, -6.5, 48.52], [-10.1, -6.42, 48.98], [-4.77, -5.29, 49.04], [-8.4, -8.74, 48.33], [-8.81, -6.99, 48.14], [-3.35, -5.83, 48.13], [-4.38, -7.06, 47.17], [-9.19, -6.86, 46.44], [-9.76, -8.26, 45.58], [-4.52, -7.04, 45.37], [-4.8, -5.34, 44.97], [-8.47, -8.77, 44.57], [-3.09, -7.67, 44.63], [-7.24, -7.61, 44.15], [-2.85, -7.73, 42.9], [-6.05, -4.84, 42.43], [-9.61, -6.58, 42.41], [-4.32, -7.15, 42.2], [-4.58, -5.45, 41.76], [-8.31, -7.12, 41.39], [-8.84, -8.52, 40.47], [-4.74, -5.41, 40.04], [-5.27, -6.81, 39.12], [-9.0, -8.48, 38.74], [-9.26, -6.78, 38.31], [-3.97, -7.35, 38.1], [-7.53, -9.09, 38.08], [-2.74, -6.2, 37.61], [-6.34, -6.32, 36.36], [-2.56, -6.25, 35.9], [-5.12, -5.17, 35.86], [-8.82, -8.57, 35.65], [-9.09, -6.87, 35.25], [-3.81, -5.7, 34.84], [-4.28, -7.11, 33.88], [-9.3, -6.81, 33.54], [-9.72, -8.23, 32.61], [-4.3, -7.11, 32.12], [-4.64, -5.42, 31.62], [-8.31, -8.8, 31.79], [-2.83, -7.71, 31.39], [-7.11, -7.62, 31.23], [-4.84, -3.67, 48.52], [-9.1, -3.58, 48.98], [-3.78, -2.45, 49.04], [-7.4, -5.9, 48.33], [-7.81, -4.15, 48.14], [-2.35, -2.99, 48.13], [-3.38, -4.22, 47.17], [-8.19, -4.03, 46.44], [-8.76, -5.42, 45.58], [-3.52, -4.2, 45.37], [-3.8, -2.5, 44.97], [-7.47, -5.93, 44.57], [-2.09, -4.84, 44.63], [-6.24, -4.78, 44.15], [-1.85, -4.9, 42.9], [-5.05, -2.0, 42.43], [-8.61, -3.75, 42.41], [-3.32, -4.31, 42.2], [-3.58, -2.62, 41.76], [-7.31, -4.28, 41.39], [-7.85, -5.69, 40.47], [-3.74, -2.57, 40.04], [-4.27, -3.98, 39.12], [-8.0, -5.64, 38.74], [-8.26, -3.95, 38.31], [-2.97, -4.51, 38.1], [-6.54, -6.26, 38.08], [-1.75, -3.36, 37.61], [-5.34, -3.48, 36.36], [-1.57, -3.42, 35.9], [-4.11, -2.33, 35.86], [-7.83, -5.73, 35.68], [-8.08, -4.04, 35.25], [-2.82, -2.87, 34.84], [-3.36, -4.28, 33.91], [-8.27, -3.98, 33.56], [-8.77, -5.4, 32.64], [-3.4, -4.26, 32.17], [-3.64, -2.56, 31.74], [-7.34, -6.01, 31.87], [-1.92, -4.81, 31.51], [-6.23, -4.81, 31.31], [-3.85, -0.83, 48.52], [-8.1, -0.75, 48.98], [-6.77, -10.96, 49.04], [-6.4, -3.07, 48.33], [-6.81, -1.32, 48.14], [-1.35, -0.16, 48.13], [-2.38, -1.39, 47.17], [-7.19, -1.19, 46.44], [-7.76, -2.58, 45.58], [-2.52, -1.36, 45.37], [-6.8, -11.01, 44.97], [-6.47, -3.09, 44.57], [-1.09, -2.0, 44.63], [-5.24, -1.94, 44.15], [-0.85, -2.06, 42.9], [-8.05, -10.51, 42.43], [-7.61, -0.91, 42.41], [-2.32, -1.48, 42.2], [-6.58, -11.13, 41.76], [-6.31, -1.45, 41.39], [-6.85, -2.85, 40.47], [-6.74, -11.08, 40.04], [-3.27, -1.14, 39.12], [-7.01, -2.81, 38.74], [-7.26, -1.11, 38.31], [-1.98, -1.67, 38.1], [-5.54, -3.42, 38.08], [-0.75, -0.52, 37.61], [-4.35, -0.64, 36.36], [-0.55, -0.58, 35.9], [-7.11, -10.84, 35.87], [-6.82, -2.88, 35.66], [-7.08, -1.19, 35.22], [-1.81, -0.04, 34.86], [-2.33, -1.44, 33.93], [-7.29, -1.09, 33.49], [-7.75, -2.56, 32.65], [-2.37, -1.44, 32.19], [-6.65, -11.09, 31.74], [-6.31, -3.16, 31.91], [-0.95, -2.1, 31.49], [-5.19, -1.98, 31.2]], "largest_force_eV_per_A": 0.033}, "notes_on_the_results": {"warnings": ["The joined cell has rearranged, moving an atom of Al in AlGaAs₂ by 1.5 Å, and another search could end elsewhere."]}, "run_times": ["structure search with the learned potential PET-MAD and D3 (264 atoms): 1,449 s on 16 vCPUs (AMD EPYC).", "r²SCAN+rVV10 potentials and edges of a bulk crystal in our DFT code, 2 runs (4 to 14 atoms): 7 s each on 16 vCPUs (AMD EPYC, Intel Xeon).", "HSE06 band edges of a bulk crystal in our DFT code, 2 runs (4 to 14 atoms): 9 to 12 s each on 16 vCPUs (AMD EPYC).", "r²SCAN+rVV10 relaxation of a slab in our DFT code, 5 runs (96 to 264 atoms): 66 to 1,350 s each on 16 vCPUs (AMD EPYC, Intel Xeon).", "r²SCAN+rVV10 single point of a slab in our DFT code, 5 runs (96 to 264 atoms): 110 to 398 s each on 16 vCPUs (Intel Xeon)."]}